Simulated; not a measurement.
{"subject": "Diffusion of the Si interstitial along the coincidence interface of Si-terminated NiSi2(111) with Si-terminated 3C-SiC(111)", "series": ["Interstitials diffusing along the coincidence interface of Si-terminated NiSi2(111) with Si-terminated 3C-SiC(111), in which the moving element changes", "Diffusion of the Si interstitial along interfaces of NiSi2 (fluorite), in which the liner or cap changes"], "method": "Plane-wave PAW r²SCAN, at a cutoff of 480 eV, with no spin–orbit coupling, zero-point energy, tunnelling or entropy. The periodic cell has 212 sites and one defect, 11.4 Å from its images. Its size is fixed, as are the atoms at its second interface, 12.8 Å away through the NiSi2 and 10.1 Å on the other side. The perfect crystal's cell has 96 sites, and meshes that are about as dense. A learned potential proposed the defect's forms and the hops between them, some of several atoms at once, from 4.5 Å into the NiSi2, where heights are negative, to 1.0 Å beyond the interface. Any Si site of the SiC in that zone counted as the wire's do. An optimiser of ours then relaxed on r²SCAN's forces the forms that might be lowest, and the forms and saddles of the lowest routes, aiming at 0.03 eV/Å, on 4 k-points and with a Gaussian smearing of 0.25 eV. Those runs had no spin. Hops in which atoms pass from site to site in a ring round the cell, or that take an antisite about half its width from the rest of the defect, were left out. Each relaxed hop was traced from end to end, in steps that move no atom by more than about 1 Å, so a short one may have no points but its ends and its top. No frequencies were calculated. Each energy is a single point on 24 k-points, with a search for lower electronic states, extrapolated from a smearing of 0.15 eV. There the program solves a few k-points and interpolates to the rest, and the search's trials take a coarser mesh. The other methods are such single points on r²SCAN's deciding structures, on 24 k-points, scaled to their own volume of NiSi2: PBEsol (390 eV, lengths × 1.0007) and RPBE (390 eV, lengths × 1.0174). Lengths, charges and moments are r²SCAN's. A route is a chain of hops that carries the defect on without end, at least partly along the named direction, and its migration barrier is its highest point over that defect's lowest form. Forms with Si on the other element's site, beside an extra atom of that, were sought too, and a barrier counts from one if it's lowest. Hops to them weren't sought systematically, though any that turned up count, and that atom wasn't followed away. The clean interface has the crystal's composition, and a strongly bound defect may mean that a real one doesn't. Each migration barrier counts from the lowest state in its own cell, so where the interface binds the mover it can have a higher one than the crystal and still carry more.", "known_errors": "In random cases without a gap, a second search, twice as hard and on another potential, changed the easiest direction's value by 0.03 eV on average (2% of the mean value), and by over 0.1 eV in 4 of 32, and the other direction's by 0.02 eV on average (1% of the mean value), and by over 0.1 eV in 3 of 32. In tests, mostly of metals' grain boundaries, a new search in a cell of about twice the area changed the easiest direction's value by 0.15 eV on average (8% of the mean value), and by over 0.1 eV in 7 of 12, and the other direction's by 0.13 eV on average (6% of the mean value), and by over 0.1 eV in 3 of 11. One ordered boundary or interface at 0 K isn't a real one, which is more disordered and has many routes. ", "lab_check": "This sort missed its lab check, of activation energies along wires' interfaces. Differences between liners or caps were off by 0.39 eV, or 128% of their measured size. Real liners and caps are often amorphous, and ours are crystals.", "clean_interface": {"method": "r²SCAN", "surface_cells_of_wire_and_partner": [9, 13], "angle_between_their_shortest_lattice_vectors_deg": 13.9, "wire_strain_percent": 0, "partner_principal_strains_percent": [2.9, 2.9], "wire_thickness_A": 12.8, "partner_thickness_A": 10.1, "wire_atoms_in_a_full_layer": 27, "wire_atoms_added_at_the_interface": 0, "wires_outer_layers": [{"atoms": 27, "spacing_from_the_partners_first_layer_A": 2.88}], "pairs_across_the_interface": {"Ni-C": {"shortest_A": 3.58}, "Ni-Si": {"shortest_A": 2.62, "within_2.82_A": {"pairs_per_nm2": 2.7, "mean_A": 2.62}}, "Si-C": {"shortest_A": 3.05}, "Si-Si": {"shortest_A": 2.33, "within_2.66_A": {"pairs_per_nm2": 8.8, "mean_A": 2.41}}}, "a_layer_of_the_wire": "It has 3 planes, over which its values are means. The outermost plane is 2.20 Å from the partner's first layer.", "work_of_separation_J_m2": 2.63, "work_of_adhesion_against_a_perfect_face_J_m2": 2.63, "work_of_parting_one_layer_within_the_wire_J_m2": 2.3, "found_by": "learned potentials' searches over translations and the number of the wire's formula units, with the lowest forms relaxed in r²SCAN. The orientation and termination were chosen, and the interface was kept sharp."}, "doubts": ["Some of these results are doubtful; see the notes after them."], "in_the_perfect_crystal": [{"defect": "the Si interstitial", "searched": {"PET-MAD": {"starts": 88, "forms": 2, "paths": 111}, "r²SCAN": {"forms": 4, "paths": 1, "further_tops_looked_at": 5}}, "forms": [{"form": "A", "antisites": ["Si on Ni"], "atoms_between_sites": ["Ni"], "Si_atom_farthest_off_a_site": {"neighbours_A": {"Si": [2.44, 2.44, 2.44, 2.44, 2.44, 2.44, 2.44, 2.44]}, "next_atom_beyond_those_A": 3.85, "Voronoi_volume_A3": 12.6, "from_the_nearest_Si_site_A": 2.33, "Bader_charge_e": 0.23}, "host_atoms_well_off_their_sites": 2, "over_the_lowest_form_eV": {"r²SCAN": 0.0}}, {"form": "B", "antisites": ["Si on Ni"], "atoms_between_sites": ["Ni"], "Si_atom_farthest_off_a_site": {"neighbours_A": {"Si": [2.41, 2.41, 2.41, 2.41, 2.44, 2.44, 2.45, 2.45]}, "next_atom_beyond_those_A": 3.2, "Voronoi_volume_A3": 12.3, "from_the_nearest_Si_site_A": 2.24, "Bader_charge_e": 0.25}, "host_atoms_well_off_their_sites": 2, "over_the_lowest_form_eV": {"r²SCAN": 0.02}}, {"form": "C", "antisites": ["Si on Ni"], "atoms_between_sites": ["Ni"], "Si_atom_farthest_off_a_site": {"neighbours_A": {"Ni": [2.08], "Si": [2.34, 2.34, 2.34, 2.34]}, "next_atom_beyond_those_A": 2.89, "Voronoi_volume_A3": 13.5, "from_the_nearest_Si_site_A": 2.09, "Bader_charge_e": 0.89}, "host_atoms_well_off_their_sites": 2, "over_the_lowest_form_eV": {"r²SCAN": 0.29}}, {"form": "D", "atoms_between_sites": ["Si"], "Si_atom_farthest_off_a_site": {"neighbours_A": {"Si": [2.24, 2.41, 2.42, 2.42, 2.58, 2.58, 2.59, 2.7], "Ni": [2.46, 2.46, 2.46]}, "next_atom_beyond_those_A": 3.11, "Voronoi_volume_A3": 11.0, "from_the_nearest_Si_site_A": 1.86, "Bader_charge_e": 0.27}, "host_atoms_well_off_their_sites": 1, "over_the_lowest_form_eV": {"r²SCAN": 0.61}}], "main_hops": [{"hop": 1, "between_forms": ["D", "D"], "atoms_that_move_A": [["Si", 2.73], ["Si", 2.58]], "Si_at_the_top": {"neighbours_A": {"Si": [2.21, 2.32, 2.32, 2.48], "Ni": [2.27, 2.43, 2.43]}, "next_atom_beyond_those_A": 2.85, "Voronoi_volume_A3": 12.5}, "top_over_its_two_ends_eV": {"r²SCAN": [0.53, 0.53]}, "top_over_the_lowest_form_eV": {"r²SCAN": 1.14}}], "lowest_route_in_any_direction": {"hops_in_a_repeat": 1, "repeat_A": 3.8, "highest_hop": 1, "migration_barrier_eV": {"r²SCAN": 1.14, "PBEsol": 0.95, "RPBE": 0.88}}}], "at_the_interface": [{"defect": "the Si interstitial", "searched": {"PET-MAD": {"starts": 293, "forms": 46, "paths": 732}, "r²SCAN": {"forms": 13, "paths": 5, "further_tops_looked_at": 5}}, "forms": [{"form": "A", "atoms_between_sites": ["Si"], "Si_atom_farthest_off_a_site": {"height_A": -3.16, "neighbours_A": {"Ni": [2.18, 2.38, 2.38, 2.38], "Si": [2.3, 2.46, 2.46, 2.47]}, "next_atom_beyond_those_A": 3.21, "Voronoi_volume_A3": 13.1, "from_the_nearest_Si_site_A": 2.02}, "host_atoms_well_off_their_sites": 1, "over_the_lowest_form_eV": {"r²SCAN": 0.0}}, {"form": "B", "atoms_between_sites": ["Ni", "Si"], "Si_atom_farthest_off_a_site": {"height_A": -3.29, "neighbours_A": {"Ni": [2.18, 2.35, 2.36], "Si": [2.32, 2.39, 2.46, 2.5]}, "next_atom_beyond_those_A": 3.21, "Voronoi_volume_A3": 13.7, "from_the_nearest_Si_site_A": 2.1}, "host_atoms_well_off_their_sites": 1, "over_the_lowest_form_eV": {"r²SCAN": 0.02}}, {"form": "C", "antisites": ["Si on Ni"], "atoms_between_sites": ["Ni"], "Si_atom_farthest_off_a_site": {"height_A": -2.1, "neighbours_A": {"Ni": [2.16], "Si": [2.31, 2.4, 2.42, 2.48, 2.67, 2.68]}, "next_atom_beyond_those_A": 2.96, "Voronoi_volume_A3": 14.8, "from_the_nearest_Si_site_A": 1.95, "Bader_charge_e": 0.18}, "host_atoms_well_off_their_sites": 2, "over_the_lowest_form_eV": {"r²SCAN": 0.36}}, {"form": "D", "atoms_between_sites": ["Ni", "Si", "Si", "Si"], "Si_atom_farthest_off_a_site": {"height_A": -3.15, "neighbours_A": {"Ni": [2.18, 2.31, 2.38, 2.51], "Si": [2.27, 2.46, 2.46, 2.53]}, "next_atom_beyond_those_A": 3.13, "Voronoi_volume_A3": 13.4, "from_the_nearest_Si_site_A": 2.04}, "host_atoms_well_off_their_sites": 3, "over_the_lowest_form_eV": {"r²SCAN": 0.51}}, {"form": "E", "atoms_between_sites": ["Ni", "Si", "Si"], "Si_atom_farthest_off_a_site": {"height_A": -0.83, "neighbours_A": {"Si": [2.26, 2.26, 2.42, 2.5, 2.59], "Ni": [2.29, 2.43, 2.59]}, "next_atom_beyond_those_A": 3.07, "Voronoi_volume_A3": 12.8, "from_the_nearest_Si_site_A": 1.8}, "host_atoms_well_off_their_sites": 1, "over_the_lowest_form_eV": {"r²SCAN": 0.64}}, {"form": "F", "atoms_between_sites": ["Ni", "Ni", "Si", "Si", "Si", "Si"], "Si_atom_farthest_off_a_site": {"height_A": -2.52, "neighbours_A": {"Ni": [2.21, 2.35, 2.35], "Si": [2.43, 2.44, 2.45, 2.58]}, "next_atom_beyond_those_A": 2.84, "Voronoi_volume_A3": 13.4, "from_the_nearest_Si_site_A": 1.66, "Bader_charge_e": 0.32}, "host_atoms_well_off_their_sites": 4, "over_the_lowest_form_eV": {"r²SCAN": 0.67}}, {"form": "G", "atoms_between_sites": ["Ni", "Si", "Si"], "Si_atom_farthest_off_a_site": {"height_A": -0.8, "neighbours_A": {"Ni": [2.18, 2.42], "Si": [2.24, 2.25, 2.28, 2.65]}, "next_atom_beyond_those_A": 2.87, "Voronoi_volume_A3": 13.3, "from_the_nearest_Si_site_A": 1.66}, "host_atoms_well_off_their_sites": 1, "over_the_lowest_form_eV": {"r²SCAN": 0.67}}, {"form": "H", "atoms_between_sites": ["Ni", "Si", "Si"], "Si_atom_farthest_off_a_site": {"height_A": -0.83, "neighbours_A": {"Si": [2.27, 2.28, 2.46, 2.49, 2.54], "Ni": [2.28, 2.5, 2.53]}, "next_atom_beyond_those_A": 3.01, "Voronoi_volume_A3": 12.6, "from_the_nearest_Si_site_A": 1.76}, "host_atoms_well_off_their_sites": 1, "over_the_lowest_form_eV": {"r²SCAN": 0.72}}, {"form": "I", "antisites": ["Si on Ni"], "atoms_between_sites": ["Ni", "Si"], "Si_atom_farthest_off_a_site": {"height_A": -1.82, "neighbours_A": {"Ni": [2.1], "Si": [2.35, 2.36, 2.43, 2.46]}, "next_atom_beyond_those_A": 2.84, "Voronoi_volume_A3": 14.7, "from_the_nearest_Si_site_A": 2.14}, "host_atoms_well_off_their_sites": 2, "over_the_lowest_form_eV": {"r²SCAN": 1.39}}, {"form": "J", "atoms_between_sites": ["Si"], "Si_atom_farthest_off_a_site": {"height_A": -0.7, "neighbours_A": {"Si": [2.35, 2.35, 2.35, 2.38, 2.64, 2.64, 2.64], "Ni": [2.46, 2.47, 2.47]}, "next_atom_beyond_those_A": 3.07, "Voronoi_volume_A3": 12.0, "from_the_nearest_Si_site_A": 2.0}, "host_atoms_well_off_their_sites": 1, "over_the_lowest_form_eV": {"r²SCAN": 1.47}}, {"form": "K", "atoms_between_sites": ["Si", "Si"], "Si_atom_farthest_off_a_site": {"height_A": -0.81, "neighbours_A": {"Si": [2.24, 2.27, 2.55, 2.58, 2.58], "Ni": [2.32, 2.38, 2.47]}, "next_atom_beyond_those_A": 2.98, "Voronoi_volume_A3": 13.5, "from_the_nearest_Si_site_A": 1.44}, "host_atoms_well_off_their_sites": 2, "over_the_lowest_form_eV": {"r²SCAN": 1.56}}], "main_hops": [{"hop": 1, "between_forms": ["E", "I"], "atoms_that_move_A": [["Si", 2.72], ["Ni", 2.0], ["Si", 1.0]], "Si_at_the_top": {"height_A": -1.95, "neighbours_A": {"Ni": [2.05], "Si": [2.29, 2.29, 2.38, 2.53, 2.65]}, "next_atom_beyond_those_A": 3.07, "Voronoi_volume_A3": 14.1}, "top_over_its_two_ends_eV": {"r²SCAN": [1.08, 0.32]}, "top_over_the_lowest_form_eV": {"r²SCAN": 1.72}}, {"hop": 2, "between_forms": ["I", "G"], "atoms_that_move_A": [["Si", 3.27], ["Ni", 1.62], ["Ni", 0.81]], "Si_at_the_top": {"height_A": -1.94, "neighbours_A": {"Ni": [2.05], "Si": [2.29, 2.29, 2.39, 2.54, 2.65]}, "next_atom_beyond_those_A": 3.05, "Voronoi_volume_A3": 14.1}, "top_over_its_two_ends_eV": {"r²SCAN": [0.33, 1.05]}, "top_over_the_lowest_form_eV": {"r²SCAN": 1.72}}, {"hop": 3, "between_forms": ["K", "E"], "atoms_that_move_A": [["Si", 2.27], ["Si", 1.53], ["Si", 1.51], ["Ni", 1.0]], "Si_at_the_top": {"height_A": -0.73, "neighbours_A": {"Si": [2.3, 2.3, 2.41, 2.47, 2.48, 2.82], "Ni": [2.37, 2.53, 2.59], "C": [2.93]}, "next_atom_beyond_those_A": 3.26, "Voronoi_volume_A3": 12.5}, "top_over_its_two_ends_eV": {"r²SCAN": [0.31, 1.23]}, "top_over_the_lowest_form_eV": {"r²SCAN": 1.86}}, {"hop": 4, "between_forms": ["I", "J"], "atoms_that_move_A": [["Si", 2.01], ["Si", 2.01], ["Ni", 1.72]], "Si_at_the_top": {"height_A": -1.32, "neighbours_A": {"Ni": [2.18, 2.35], "Si": [2.32, 2.33, 2.5]}, "next_atom_beyond_those_A": 2.83, "Voronoi_volume_A3": 15.1}, "top_over_its_two_ends_eV": {"r²SCAN": [0.56, 0.48]}, "top_over_the_lowest_form_eV": {"r²SCAN": 1.95}}], "lowest_route_along_[-101]": {"hops_in_a_repeat": 6, "repeat_A": {"[-101]": 11.42, "[1-21]": 0.0}, "highest_hop": 4, "migration_barrier_eV": {"r²SCAN": 1.95, "PBEsol": 1.69, "RPBE": 1.61}}, "lowest_route_along_[1-21]": {"hops_in_a_repeat": 6, "repeat_A": {"[-101]": 5.71, "[1-21]": 9.89}, "highest_hop": 4, "migration_barrier_eV": {"r²SCAN": 1.95, "PBEsol": 1.69, "RPBE": 1.61}}}], "result": {"in the perfect crystal": {"migration_barrier_eV": {"r²SCAN": 1.14, "PBEsol": 0.95, "RPBE": 0.88}}, "along [-101]": {"migration_barrier_eV": {"r²SCAN": 1.95, "PBEsol": 1.69, "RPBE": 1.61}}, "along [1-21]": {"migration_barrier_eV": {"r²SCAN": 1.95, "PBEsol": 1.69, "RPBE": 1.61}}, "segregation_energy_eV_negative_if_bound": {"r²SCAN": -2.71, "PBEsol": -2.37, "RPBE": -2.45}, "easiest_top_over_the_lowest_state_in_the_perfect_crystal_eV": {"r²SCAN": -0.76, "PBEsol": -0.68, "RPBE": -0.84}, "easiest_direction_less_the_perfect_crystal_eV": {"r²SCAN": 0.82, "PBEsol": 0.74, "RPBE": 0.73}, "agreement": "The methods agree on the sign. In r²SCAN, PBEsol and RPBE the migration barrier is higher along the interface. They span 0.09 eV, or 11% of the largest.", "with_the_segregation_energy_counted": {"about": "That difference plus the segregation energy is the change in the activation energy of the flux that this defect carries, while it's dilute and in equilibrium with the perfect crystal. A strongly bound one soon fills its sites, and then gains less. Another defect may carry more.", "easiest_direction_less_the_perfect_crystal_eV": {"r²SCAN": -1.89, "PBEsol": -1.63, "RPBE": -1.72}, "agreement": "The methods agree on the sign. In r²SCAN, PBEsol and RPBE that flux has a lower activation energy along the interface. They span 0.26 eV, or 14% of the largest."}, "log10_rates": {"about": "The common logarithm of (kT/h) exp(−E/kT), per second, with that migration barrier as E. The prefactor is assumed, and entropies and correlation are left out, so it may be off by a few powers of ten. It's for a defect that is already there.", "at_100_C": {"easiest direction": {"r²SCAN": -13.4, "PBEsol": -9.9, "RPBE": -8.9, "spread": 4.5}, "perfect crystal": {"r²SCAN": -2.5, "PBEsol": 0.1, "RPBE": 1.0, "spread": 3.5}}, "at_400_C": {"easiest direction": {"r²SCAN": -1.5, "PBEsol": 0.5, "RPBE": 1.1, "spread": 2.6}, "perfect crystal": {"r²SCAN": 4.6, "PBEsol": 6.0, "RPBE": 6.6, "spread": 2.0}}}}, "structures": {"of": "the Si interstitial, at the interface, relaxed in r²SCAN", "cell_A": [[11.424, 0.0, 0.0], [-5.712, 9.8935, 0.0], [0.0, 0.0, 22.908]], "interface_at_z_A": 11.45, "symbols": "Ni Ni Ni Ni Ni Ni Ni Ni Ni C C C C C C C C C C C C C Si Si Si Si Si Si Si Si Si Si Si Si Si Si Si Si Si Si Si Si Si Si Si Si Si Si Si Si Si Si Si Ni Ni Ni Ni Ni Ni Ni Ni Ni Ni Ni Ni Ni Ni Ni Ni Ni Ni Ni Ni Ni Ni Ni Ni Ni Ni Ni C C C C C C C C C C C C C C C C C C C C C C C C C C C C C C C C C C C C C C C Si Si Si Si Si Si Si Si Si Si Si Si Si Si Si Si Si Si Si Si Si Si Si Si Si Si Si Si Si Si Si Si Si Si Si Si Si Si Si Si Si Si Si Si Si Si Si Si Si Si Si Si Si Si Si Si Si Si Si Si Si Si Si Si Si Si Si Si Si Si Si Si Si Si Si Si Si Si Si Si Si Si Si Si Si Si Si Si Si Si Si Si Si Si", "lowest_form_A": [[3.66, 8.98, 0.47], [7.67, 2.33, 0.01], [5.58, 5.47, 0.01], [-3.89, 8.56, 0.47], [0.25, 2.24, 0.47], [-1.8, 5.4, 0.63], [-0.13, 8.75, 0.63], [3.9, 2.08, 0.01], [1.94, 5.62, 0.63], [-1.0, 3.55, 20.67], [1.23, 1.18, 20.57], [2.13, 4.17, 20.68], [-2.13, 8.99, 20.67], [4.43, 2.07, 20.75], [5.3, 5.02, 20.75], [0.0, 6.59, 20.71], [1.03, 9.65, 20.68], [7.42, 2.79, 20.75], [-3.16, 5.96, 20.68], [3.14, 7.24, 20.67], [9.78, 0.46, 20.57], [6.13, 8.23, 20.57], [-5.71, 9.89, 22.24], [-1.51, 3.4, 22.5], [-3.6, 6.38, 22.5], [-2.0, 9.5, 22.5], [1.99, 3.57, 22.5], [0.0, 6.59, 22.61], [1.63, 9.82, 22.5], [5.72, 3.29, 22.28], [3.52, 6.87, 22.5], [9.62, 1.26, 0.92], [7.59, 4.41, 0.99], [5.52, 7.69, 0.92], [2.0, 0.93, 0.92], [0.13, 4.41, 1.19], [-1.94, 7.57, 1.19], [5.74, 1.11, 0.99], [3.81, 4.36, 0.99], [1.83, 7.79, 1.19], [9.19, 2.22, 20.1], [-5.71, 9.89, 19.83], [0.78, 2.96, 20.07], [-3.53, 7.74, 20.07], [3.04, 0.82, 20.1], [3.93, 3.79, 20.1], [-1.38, 5.36, 20.13], [-0.37, 8.4, 20.13], [6.18, 1.5, 20.1], [7.04, 4.59, 20.1], [1.76, 6.01, 20.13], [2.77, 9.08, 20.07], [4.91, 6.85, 20.1], [5.67, 7.59, 3.34], [9.46, 1.18, 3.34], [7.57, 4.38, 3.33], [-1.92, 7.66, 3.56], [2.02, 1.11, 3.34], [0.04, 4.39, 3.56], [1.89, 7.72, 3.56], [5.73, 1.15, 3.33], [3.85, 4.35, 3.33], [7.66, 6.52, 6.54], [-5.71, 9.89, 6.12], [-1.88, 3.32, 6.52], [0.01, 6.59, 6.68], [-1.89, 9.86, 6.52], [1.95, 3.37, 6.54], [3.78, 6.6, 6.52], [7.54, 0.0, 6.54], [5.72, 3.3, 6.41], [-1.77, 5.36, 9.91], [-4.0, 8.72, 9.45], [0.16, 2.07, 9.46], [1.96, 5.68, 9.91], [-0.18, 8.75, 9.91], [3.88, 2.17, 9.38], [5.67, 5.45, 9.38], [3.84, 8.99, 9.45], [7.61, 2.26, 9.38], [-2.15, 8.96, 13.2], [0.0, 6.59, 13.04], [0.87, 9.62, 13.21], [2.19, 4.33, 13.21], [3.13, 7.28, 13.2], [9.62, 0.41, 13.26], [4.36, 2.06, 13.2], [5.33, 5.08, 13.2], [6.26, 8.12, 13.26], [1.27, 1.36, 13.26], [7.46, 2.74, 13.2], [-3.05, 5.83, 13.21], [-0.96, 3.54, 13.2], [-1.73, 7.12, 15.67], [0.42, 4.82, 15.67], [1.33, 7.83, 15.67], [2.63, 2.56, 15.72], [3.53, 5.56, 15.71], [4.41, 8.57, 15.67], [4.84, 0.27, 15.71], [5.72, 3.29, 15.7], [6.63, 6.33, 15.72], [-3.92, 9.42, 15.67], [7.89, 0.99, 15.72], [8.77, 4.05, 15.71], [-0.48, 1.78, 15.67], [-1.34, 5.34, 18.21], [0.82, 3.04, 18.17], [1.76, 6.05, 18.21], [3.09, 0.8, 18.2], [3.96, 3.81, 18.21], [4.87, 6.82, 18.2], [-0.41, 8.38, 18.21], [6.15, 1.52, 18.21], [7.04, 4.56, 18.21], [-3.48, 7.66, 18.17], [2.67, 9.08, 18.17], [9.19, 2.26, 18.2], [-5.71, 9.89, 18.01], [-3.81, 8.74, 2.68], [0.05, 2.22, 2.68], [-1.87, 5.47, 2.82], [-0.03, 8.77, 2.82], [3.84, 2.18, 2.41], [1.91, 5.54, 2.82], [3.77, 8.82, 2.68], [7.62, 2.23, 2.41], [5.69, 5.48, 2.41], [-5.71, 9.89, 3.91], [-1.91, 3.33, 4.18], [7.59, 6.55, 4.19], [-1.87, 9.88, 4.18], [1.96, 3.29, 4.19], [0.0, 6.59, 4.32], [7.6, 0.04, 4.19], [5.72, 3.29, 4.11], [3.79, 6.56, 4.18], [-1.88, 7.66, 5.84], [1.96, 1.14, 5.66], [0.03, 4.43, 5.84], [1.87, 7.7, 5.84], [5.7, 1.11, 5.68], [3.84, 4.41, 5.68], [5.72, 7.63, 5.66], [9.46, 1.13, 5.66], [7.62, 4.37, 5.68], [-3.84, 8.76, 7.16], [0.05, 2.18, 7.16], [-1.86, 5.47, 7.48], [-0.03, 8.77, 7.48], [3.84, 2.19, 7.17], [1.91, 5.54, 7.48], [3.8, 8.84, 7.16], [7.61, 2.23, 7.17], [5.69, 5.47, 7.17], [0.0, 6.59, 9.06], [-1.95, 9.83, 8.87], [2.0, 3.36, 8.9], [3.78, 6.67, 8.87], [7.51, 0.04, 8.9], [5.72, 3.29, 8.76], [7.63, 6.47, 8.9], [-5.71, 9.89, 10.59], [-1.82, 3.28, 8.87], [-2.19, 7.6, 10.45], [2.22, 1.02, 10.38], [0.23, 4.2, 10.45], [1.97, 7.99, 10.45], [5.75, 1.2, 10.3], [3.88, 4.31, 10.3], [5.5, 7.46, 10.38], [9.43, 1.4, 10.38], [7.51, 4.37, 10.3], [-3.38, 7.62, 12.62], [-1.36, 5.3, 12.44], [-0.43, 8.42, 12.44], [0.8, 3.14, 12.62], [1.8, 6.05, 12.44], [2.59, 9.01, 12.62], [3.0, 0.82, 12.62], [3.96, 3.85, 12.61], [4.93, 6.88, 12.62], [-5.71, 9.89, 12.82], [6.11, 1.49, 12.61], [7.08, 4.54, 12.61], [9.22, 2.17, 12.62], [-3.05, 5.83, 15.1], [-0.92, 3.55, 15.08], [0.0, 6.59, 15.0], [1.3, 1.32, 15.13], [2.19, 4.32, 15.1], [3.1, 7.31, 15.08], [-2.16, 8.91, 15.08], [4.38, 2.04, 15.1], [5.3, 5.08, 15.1], [6.21, 8.11, 15.13], [0.87, 9.62, 15.1], [7.47, 2.76, 15.1], [9.64, 0.46, 15.13], [8.78, 4.05, 17.6], [-0.48, 1.78, 17.54], [0.41, 4.82, 17.58], [-3.92, 9.42, 17.54], [2.62, 2.56, 17.6], [3.53, 5.57, 17.6], [-1.73, 7.12, 17.58], [4.84, 0.26, 17.6], [5.72, 3.29, 17.6], [6.62, 6.35, 17.6], [1.33, 7.83, 17.58], [7.9, 0.98, 17.6], [4.41, 8.58, 17.54], [0.0, -0.0, 8.3]], "top_of_the_easiest_route_A": [[3.66, 8.98, 0.47], [7.67, 2.33, 0.01], [5.58, 5.47, 0.01], [-3.89, 8.56, 0.47], [0.25, 2.24, 0.47], [-1.8, 5.4, 0.63], [-0.13, 8.75, 0.63], [3.9, 2.08, 0.01], [1.94, 5.62, 0.63], [-1.0, 3.55, 20.67], [1.23, 1.18, 20.57], [2.13, 4.17, 20.68], [-2.13, 8.99, 20.67], [4.43, 2.07, 20.75], [5.3, 5.02, 20.75], [0.0, 6.59, 20.71], [1.03, 9.65, 20.68], [7.42, 2.79, 20.75], [-3.16, 5.96, 20.68], [3.14, 7.24, 20.67], [9.78, 0.46, 20.57], [6.13, 8.23, 20.57], [-5.71, 9.89, 22.24], [-1.51, 3.4, 22.5], [-3.6, 6.38, 22.5], [-2.0, 9.5, 22.5], [1.99, 3.57, 22.5], [0.0, 6.59, 22.61], [1.63, 9.82, 22.5], [5.72, 3.29, 22.28], [3.52, 6.87, 22.5], [9.62, 1.26, 0.92], [7.59, 4.41, 0.99], [5.52, 7.69, 0.92], [2.0, 0.93, 0.92], [0.13, 4.41, 1.19], [-1.94, 7.57, 1.19], [5.74, 1.11, 0.99], [3.81, 4.36, 0.99], [1.83, 7.79, 1.19], [9.19, 2.22, 20.1], [-5.71, 9.89, 19.83], [0.78, 2.96, 20.07], [-3.53, 7.74, 20.07], [3.04, 0.82, 20.1], [3.93, 3.79, 20.1], [-1.38, 5.36, 20.13], [-0.37, 8.4, 20.13], [6.18, 1.5, 20.1], [7.04, 4.59, 20.1], [1.76, 6.01, 20.13], [2.77, 9.08, 20.07], [4.91, 6.85, 20.1], [5.71, 7.6, 3.38], [9.56, 1.19, 3.36], [7.63, 4.39, 3.31], [-1.89, 7.67, 3.55], [2.03, 1.1, 3.35], [0.09, 4.4, 3.54], [1.96, 7.75, 3.55], [5.77, 1.12, 3.32], [3.86, 4.36, 3.3], [7.76, 6.5, 6.57], [-5.58, 9.83, 6.34], [-1.76, 3.35, 6.53], [0.12, 6.65, 6.58], [-1.84, 9.85, 6.51], [2.0, 3.36, 6.5], [3.84, 6.59, 6.54], [7.72, 0.1, 6.48], [5.78, 3.3, 6.23], [-1.14, 5.39, 10.05], [-3.69, 8.41, 9.96], [0.26, 2.0, 9.5], [1.91, 5.68, 9.93], [0.17, 8.98, 9.48], [3.93, 2.11, 9.31], [5.44, 5.37, 9.31], [3.87, 8.97, 9.58], [7.71, 2.53, 9.36], [-2.24, 8.94, 13.21], [0.0, 6.56, 13.14], [0.82, 9.58, 13.18], [2.18, 4.33, 13.26], [3.1, 7.29, 13.2], [9.61, 0.41, 13.22], [4.35, 2.05, 13.19], [5.28, 5.11, 13.25], [6.19, 8.15, 13.27], [1.25, 1.33, 13.25], [7.47, 2.72, 13.2], [-3.08, 5.88, 13.14], [-0.96, 3.54, 13.18], [-1.75, 7.12, 15.68], [0.4, 4.82, 15.7], [1.32, 7.83, 15.69], [2.61, 2.55, 15.72], [3.51, 5.57, 15.74], [4.39, 8.58, 15.68], [4.82, 0.26, 15.7], [5.7, 3.29, 15.7], [6.61, 6.35, 15.71], [-3.95, 9.42, 15.69], [7.88, 0.98, 15.7], [8.76, 4.07, 15.69], [-0.5, 1.78, 15.66], [-1.35, 5.34, 18.22], [0.82, 3.03, 18.18], [1.75, 6.05, 18.22], [3.08, 0.8, 18.2], [3.95, 3.8, 18.21], [4.86, 6.82, 18.2], [-0.42, 8.38, 18.22], [6.14, 1.51, 18.21], [7.03, 4.56, 18.21], [-3.5, 7.66, 18.18], [2.66, 9.08, 18.18], [9.18, 2.27, 18.19], [-5.72, 9.89, 18.01], [-3.79, 8.75, 2.69], [0.1, 2.22, 2.68], [-1.82, 5.48, 2.82], [0.01, 8.77, 2.81], [3.86, 2.17, 2.42], [1.95, 5.56, 2.81], [3.85, 8.84, 2.68], [7.68, 2.22, 2.43], [5.72, 5.49, 2.42], [-5.65, 9.87, 4.06], [-1.84, 3.34, 4.19], [7.64, 6.56, 4.21], [-1.84, 9.88, 4.18], [1.99, 3.28, 4.17], [0.06, 6.61, 4.28], [7.69, 0.07, 4.16], [5.76, 3.3, 4.0], [3.83, 6.58, 4.2], [-1.85, 7.68, 5.85], [2.0, 1.1, 5.69], [0.11, 4.43, 5.83], [2.02, 7.78, 5.83], [5.78, 1.09, 5.64], [3.87, 4.42, 5.63], [5.8, 7.64, 5.73], [9.66, 1.13, 5.71], [7.72, 4.38, 5.64], [-3.78, 8.73, 7.44], [0.14, 2.08, 7.23], [-1.71, 5.51, 7.48], [0.13, 8.88, 7.24], [3.9, 2.18, 7.08], [1.97, 5.51, 7.43], [3.95, 8.88, 7.29], [7.7, 2.3, 7.13], [5.76, 5.46, 7.12], [0.18, 6.78, 8.88], [-1.88, 9.72, 8.86], [2.04, 3.24, 8.8], [3.7, 6.75, 8.89], [7.74, 0.24, 8.83], [5.68, 3.25, 8.45], [7.45, 6.46, 8.85], [-5.59, 9.8, 10.37], [-1.54, 3.33, 8.86], [-1.55, 7.69, 10.46], [2.29, 0.91, 10.34], [0.5, 3.98, 10.52], [1.99, 7.99, 10.42], [5.87, 1.27, 10.26], [3.75, 4.24, 10.33], [5.55, 7.4, 10.36], [9.52, 1.4, 10.3], [6.21, 3.7, 10.73], [-3.52, 7.7, 12.5], [-1.34, 5.33, 12.45], [-0.54, 8.33, 12.56], [0.83, 3.11, 12.67], [1.78, 6.06, 12.48], [2.57, 9.0, 12.59], [2.98, 0.82, 12.62], [3.94, 3.85, 12.65], [4.91, 6.9, 12.64], [-5.74, 9.89, 12.68], [6.1, 1.48, 12.6], [7.04, 4.55, 12.7], [9.22, 2.17, 12.59], [-3.07, 5.86, 15.07], [-0.93, 3.56, 15.07], [-0.0, 6.58, 15.05], [1.28, 1.3, 15.12], [2.18, 4.33, 15.13], [3.08, 7.32, 15.09], [-2.21, 8.91, 15.09], [4.37, 2.04, 15.1], [5.27, 5.09, 15.13], [6.17, 8.12, 15.12], [0.85, 9.6, 15.08], [7.46, 2.76, 15.1], [9.63, 0.46, 15.1], [8.77, 4.06, 17.59], [-0.49, 1.78, 17.54], [0.4, 4.82, 17.6], [-3.94, 9.42, 17.55], [2.61, 2.55, 17.6], [3.52, 5.57, 17.62], [-1.75, 7.12, 17.59], [4.83, 0.26, 17.6], [5.71, 3.29, 17.6], [6.62, 6.35, 17.6], [1.32, 7.83, 17.59], [7.9, 0.98, 17.59], [4.4, 8.59, 17.54], [-3.2, 4.69, 10.14]]}, "notes_on_the_results": {"doubts": ["For the Si interstitial, at the interface: its route along [-101] passes a form with an atom on another element's site, and such routes weren't sought systematically.", "For the Si interstitial, at the interface: its route along [1-21] passes a form with an atom on another element's site, and such routes weren't sought systematically.", "For the Si interstitial, in the perfect crystal: its lowest form has an atom on another element's site, and might come apart."]}, "run_times": ["search for forms and paths on the learned potential PET-MAD (213 atoms): 19,708 s on 16 vCPUs (AMD EPYC).", "r²SCAN relaxations of forms, paths and saddles in the DFT code, 26 runs (97 to 213 atoms): 63 to 4,605 s each on 8 vCPUs (AMD EPYC, AMD EPYC 9755, Intel Xeon).", "search for forms and paths on the learned potential PET-MAD, 11 runs (97 to 213 atoms): 3 to 2,822 s each on 8 vCPUs (AMD EPYC).", "r²SCAN single point, with a search for lower electronic states, in the DFT code, 16 runs (212 to 213 atoms): 627 to 2,381 s each on 16 vCPUs (AMD EPYC, Intel Xeon).", "PBEsol stresses of the perfect crystal, for its lattice, in the DFT code (3 atoms): 6 s on 16 vCPUs (AMD EPYC).", "PBEsol single point, with a search for lower electronic states, in the DFT code, 3 runs (213 atoms): 20 to 23 s each on one H100.", "RPBE stresses of the perfect crystal, for its lattice, in the DFT code (3 atoms): 6 s on 16 vCPUs (AMD EPYC).", "RPBE single point, with a search for lower electronic states, in the DFT code, 3 runs (213 atoms): 21 to 24 s each on one H100.", "PBEsol single point, with a search for lower electronic states, in the DFT code (212 atoms): 329 s on 16 vCPUs (AMD EPYC).", "RPBE single point, with a search for lower electronic states, in the DFT code (212 atoms): 339 s on 16 vCPUs (AMD EPYC).", "r²SCAN single point, with a search for lower electronic states, in the DFT code, 6 runs (96 to 97 atoms): 359 to 540 s each on 8 vCPUs (AMD EPYC).", "PBEsol single point, with a search for lower electronic states, in the DFT code, 4 runs (96 to 97 atoms): 179 to 220 s each on 8 vCPUs (AMD EPYC).", "RPBE single point, with a search for lower electronic states, in the DFT code, 4 runs (96 to 97 atoms): 192 to 262 s each on 8 vCPUs (AMD EPYC)."]}